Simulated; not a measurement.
{"formula": "SrY2Si6", "space_group": "P6/mmm", "property": "Bader charges", "method": {"name": "r²SCAN, with Bader's analysis of the density", "program": "our DFT code", "known_error": "In our tests on over 100 crystals, our DFT code's and VASP's mean charges of an element differed by 0.01 e in the median, and by about 0.3 e at most, in perchlorates, where our DFT code's match a calculation with all the electrons."}, "notes": ["A Bader charge is not an oxidation state: in a salt it's usually smaller, and in an alloy it also counts how the atoms share the space.", "Our own script averages the atoms' charges, and gives any maximum of the density on a bond between two like atoms of a non-metal or metalloid to those atoms.", "Electrons between the atoms, as in an electride, count as an atom's unless the density has a maximum there."], "values": {"mean_charges_e": {"Sr": 1.27, "Y": 1.64, "Si": -0.76}, "mean_basin_volumes_Å3": {"Sr": 17.2, "Y": 16.2, "Si": 21.9}}, "structure": {"cell": {"a": 7.109, "c": 4.142}, "sites": [["Sr", "1a", 0, 0, 0], ["Y", "2c", "1/3", "2/3", 0], ["Si", "6k", 0.3376, 0, 0.5]], "relaxed_in": "r²SCAN", "starting_structure": "a guess, made by putting other elements into a known structure and scaling its cell"}, "ground_state": {"method": "r²SCAN", "program": "our DFT code", "energy_above_hull_meV_per_atom": 109, "magnetic_order": "none"}, "run_times": {"this_property": ["Our DFT code, r²SCAN single point with Bader charges (9 atoms, 588 k-points): 16 s on 4 vCPUs (AMD EPYC)."]}}